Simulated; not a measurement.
{"material": "amorphous Ge₁₉Sb₁₃Si₉Se₅₉", "family": "chalcogenide glasses", "design": {"Ge": 19, "As": 0, "Sb": 13, "Si": 9, "Ga": 0, "chalcogens": {"Se": 100}}, "nominal_atomic_percent": {"Ge": 19, "Sb": 13, "Si": 9, "Se": 59.0}, "method": "One small cell of this glass, which a learned potential quenched from the melt. r²SCAN-D3 in the DFT code relaxed the atoms without spin, in a cell whose volume the potential had set, and HSE06 was run on the result. A gap lies between a cell's highest filled and lowest empty levels at Γ. The gap without tail states leaves about four orbitals per hundred atoms out of each band. The formation energy is from the elements' crystals, with no correction. The quench is many orders of magnitude faster than any real melt's, and the glass has no hydrogen or pores, so a deposited film may be denser or lighter. This composition may crystallise or unmix when it is really melted. In tests r²SCAN-D3 lowered the potential's resting cells by 20 to 75 meV/atom, so the potential's structures are approximate.", "check_against_measurements": "None of these values has been checked against measurements.", "atoms_in_the_cell": {"Ge": 15, "Sb": 10, "Se": 46, "Si": 7}, "shows_crystalline_order": false, "formation_energy_ev_per_atom": -0.232, "r2scan_gap_ev": 1.367, "r2scan_gap_without_tail_states_ev": 1.724, "hse06_gap_ev": 1.777, "hse06_gap_without_tail_states_ev": 2.156, "relaxation": {"converged": true, "steps": 32, "energy_change_ev": -3.645, "largest_force_left_ev_per_angstrom": 0.053}, "structure_from_the_learned_potential": {"cubic_cell_side_angstrom": 13.291, "positions_angstrom": {"Ge": [[9.268, 2.461, 13.183], [6.414, 10.608, 3.589], [1.083, 7.271, 0.075], [9.751, 4.891, 6.03], [11.31, 1.146, 8.729], [5.485, 3.703, 10.93], [1.461, 10.244, 1.389], [12.03, 8.137, 2.189], [1.387, 9.43, 5.428], [3.92, 11.016, 6.924], [10.898, 3.774, 2.675], [5.1, 12.765, 3.682], [6.183, 13.108, 8.544], [11.955, 11.831, 3.48], [6.192, 0.274, 11.828]], "Sb": [[7.7, 10.236, 10.6], [0.808, 12.662, 10.617], [4.482, 6.039, 3.619], [3.498, 12.691, 1.517], [0.709, 4.556, 3.283], [0.311, 7.284, 8.311], [7.763, 8.752, 0.937], [1.107, 13.214, 6.513], [3.846, 5.957, 7.691], [5.701, 3.91, 6.391]], "Se": [[4.507, 0.675, 10.228], [5.541, 4.725, 1.679], [6.501, 1.387, 3.283], [9.642, 9.919, 8.918], [9.035, 7.44, 2.801], [1.875, 9.276, 12.419], [6.668, 5.805, 4.978], [1.635, 10.811, 7.767], [4.224, 13.213, 5.946], [11.495, 12.253, 10.768], [2.659, 7.618, 9.695], [10.767, 2.724, 11.324], [10.652, 7.063, 6.938], [10.172, 0.418, 0.708], [5.544, 10.694, 8.704], [1.533, 5.891, 6.486], [3.289, 1.998, 1.198], [7.112, 7.289, 8.246], [5.524, 8.807, 2.217], [9.163, 4.404, 1.244], [7.385, 3.676, 9.291], [3.122, 4.002, 9.289], [2.314, 5.316, 12.751], [3.708, 3.497, 4.612], [0.498, 0.831, 12.749], [11.239, 9.798, 4.823], [12.051, 7.006, 13.245], [13.083, 5.358, 9.966], [11.498, 3.435, 7.266], [10.048, 2.007, 4.06], [3.896, 9.315, 5.288], [0.564, 2.199, 4.701], [0.52, 1.423, 9.018], [12.278, 10.548, 1.198], [8.082, 12.87, 10.477], [1.412, 7.866, 2.441], [12.803, 3.263, 1.395], [11.678, 13.086, 6.439], [1.143, 11.654, 4.17], [6.859, 2.305, 12.927], [6.009, 6.052, 11.623], [8.577, 10.986, 2.267], [5.603, 11.927, 0.14], [11.638, 5.497, 4.163], [7.559, 9.632, 5.465], [9.621, 6.481, 10.588]], "Si": [[4.818, 2.817, 2.68], [9.329, 7.69, 8.671], [11.772, 1.938, 5.546], [11.577, 0.751, 12.225], [7.512, 5.853, 9.965], [9.191, 9.446, 3.909], [1.973, 5.56, 10.515]]}}, "structure_relaxed_by_dft": {"cubic_cell_side_angstrom": 13.291, "positions_angstrom": {"Ge": [[9.569, 2.396, 13.172], [5.187, 10.458, 3.88], [0.781, 7.617, 0.06], [9.996, 5.053, 6.1], [11.599, 1.019, 9.156], [5.252, 3.994, 10.835], [1.399, 10.557, 1.376], [11.763, 8.384, 2.211], [1.058, 9.598, 5.355], [3.588, 10.44, 7.672], [11.106, 3.694, 2.743], [4.345, 12.894, 3.264], [6.133, 12.806, 8.3], [11.896, 12.098, 3.473], [6.784, 0.565, 11.466]], "Sb": [[8.154, 10.577, 10.623], [1.197, 12.344, 10.946], [4.445, 5.69, 3.483], [4.115, 12.522, 0.512], [0.806, 4.44, 3.787], [0.46, 7.506, 8.207], [7.552, 7.828, 1.511], [1.175, 13.082, 6.884], [3.873, 5.486, 7.573], [5.081, 3.178, 6.256]], "Se": [[4.897, 0.828, 10.115], [5.661, 4.642, 1.443], [6.491, 1.002, 3.087], [9.872, 10.031, 8.7], [8.568, 7.352, 3.84], [1.668, 9.561, 12.344], [6.366, 5.152, 5.154], [0.846, 10.713, 7.902], [4.045, 12.711, 6.791], [11.824, 12.144, 10.893], [2.737, 7.773, 9.581], [11.498, 2.615, 11.771], [10.947, 7.232, 6.898], [10.182, 0.266, 0.771], [5.858, 10.564, 9.462], [1.562, 5.872, 6.411], [3.909, 1.828, 0.378], [7.27, 7.516, 7.603], [5.118, 8.494, 2.318], [9.325, 4.243, 1.349], [6.737, 3.93, 8.745], [2.911, 4.062, 9.601], [2.257, 5.774, 12.837], [3.559, 2.974, 3.88], [0.754, 0.308, 13.252], [10.821, 10.251, 4.9], [11.806, 7.196, 13.257], [13.022, 5.84, 10.052], [11.49, 3.599, 7.495], [10.118, 2.125, 4.242], [3.643, 9.198, 5.387], [0.542, 2.138, 5.008], [0.907, 1.176, 9.339], [12.194, 10.75, 1.31], [8.689, 13.127, 10.217], [1.138, 8.056, 2.411], [13.115, 3.355, 1.597], [11.592, 13.219, 6.732], [1.056, 11.779, 4.282], [7.405, 2.723, 12.303], [5.739, 6.477, 11.049], [8.772, 10.108, 1.657], [6.657, 12.302, 13.212], [11.669, 5.569, 4.122], [7.257, 10.621, 5.154], [9.316, 6.455, 10.232]], "Si": [[5.109, 2.517, 2.175], [9.373, 7.853, 8.417], [11.726, 2.047, 5.872], [11.891, 0.476, 12.561], [7.206, 6.109, 9.396], [8.902, 9.651, 3.903], [1.926, 5.925, 10.605]]}}, "run_times": ["a learned potential's quench at 0.5 K/ps in LAMMPS, 4 melts to a run, 4 runs (400 atoms): 6,946 to 8,369 s each on 4 vCPUs (AMD EPYC).", "a learned potential's quench of 6 small cells in LAMMPS (78 atoms): 274 s on 4 vCPUs (AMD EPYC).", "r²SCAN-D3 relaxation, 6 runs (78 to 79 atoms): 194 to 476 s each on 16 vCPUs (AMD EPYC).", "r²SCAN-D3 single point, 6 runs (78 to 79 atoms): 10 to 16 s each on 16 vCPUs (AMD EPYC, Intel Xeon).", "HSE06 single point, 6 runs (78 to 79 atoms): 28 to 48 s each on 16 vCPUs (AMD EPYC, Intel Xeon)."]}